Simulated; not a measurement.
{"formula": "Gd5Mg3", "space_group": "P4/mmm", "property": "plasma frequency and Fermi velocity", "method": {"name": "r²SCAN", "program": "The DFT code and BoltzTraP2 26.3.1", "known_error": "In our tests on 28 metals, its plasma frequencies missed the measured ones by 13% in the median and were mostly too high, most of all in the magnets Fe and FeSn, at 1.7 and 2.6 times the measured."}, "notes": ["BoltzTraP2 interpolated the bands from 588 irreducible k-points. The sums over the Fermi surface are at 300 K, without spin–orbit coupling. The plasma frequency is Drude's, unscreened. All electrons are taken to have one mean free path λ, which isn't calculated. Correlations that make electrons heavier are left out.", "These are the figures of the magnetic order that is given, and can change much with that order.", "The remaining notes are on the crystal's structure and ground state.", "r²SCAN can choose the wrong magnetic order in a metal."], "caution": "The crystal's structure or ground state is in some doubt; see the notes after the results.", "values": {"plasma_frequency_eV": 2.87, "rms_fermi_velocity_1e5_m_per_s": 3.72, "resistivity_times_mean_free_path_1e-16_ohm_m2": 23.6, "lowest_plasma_frequency_eV": 1.2, "highest_plasma_frequency_eV": 3.41, "resistivity_times_mean_free_path_along_best_axis_1e-16_ohm_m2": 17.0, "resistivity_times_mean_free_path_along_worst_axis_1e-16_ohm_m2": 112, "spin_polarisation_of_current_percent": -18}, "structure": {"cell": {"a": 3.847, "c": 16.167}, "sites": [["Gd", "1a", 0, 0, 0], ["Gd", "2g", 0, 0, 0.238], ["Gd", "2h", 0.5, 0.5, 0.381], ["Mg", "1b", 0, 0, 0.5], ["Mg", "2h", 0.5, 0.5, 0.1185]], "relaxed_in": "r²SCAN", "starting_structure": "a guess, made by putting other elements into another crystal's structure, and relaxing or resizing it with learned potentials"}, "ground_state": {"method": "r²SCAN", "program": "dft", "energy_above_hull_meV_per_atom": 5, "magnetic_order": "ferromagnetic", "kind_of_order_is_decided_in_this_method": false}, "notes_on_the_results": {"notes": ["The plasma frequency is 3.41 eV in the ab plane and 1.20 along c, with a root mean square of 2.87.", "The resistivity times λ is 17.0 × 10⁻¹⁶ Ω m² in the ab plane and 112 along c, with a harmonic mean of 23.6.", "The mean plasma frequency is 1.83 eV for the majority spin and 2.21 eV for the minority spin, which add in squares. In these sums the two spins have 0.34 and 0.34 states per eV and atom, with root-mean-square velocities of 3.35 and 4.06 × 10⁵ m/s. With one relaxation time, the current's spin polarisation is 18%, in favour of the minority spin.", "The remaining notes are on the crystal's structure and ground state.", "The magnetic order is undecided, since the lowest states are too close to rank with confidence."]}, "run_times": {"this_property": ["r²SCAN single point with band energies, 8 runs (8 atoms, 400 k-points, spin-polarised): from 9 s (bands at 44 k-points) to 31 s (bands at 320 k-points) on 16 vCPUs (AMD EPYC), summing to 2.9 min.", "BoltzTraP2, band interpolation and Boltzmann transport, 4 runs (8 atoms): from 4 s (15 bands, 44 irreducible k-points) to 6 s (16 bands, 588 irreducible k-points) on 4 vCPUs (AMD EPYC), summing to 19 s.", "Together these used 47 vCPU-minutes."]}}